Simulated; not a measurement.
{"material": "amorphous Ge₃₄Si₁₀Se₃₉.₂Te₁₆.₈", "family": "chalcogenide glasses", "design": {"Ge": 34, "As": 0, "Sb": 0, "Si": 10, "Ga": 0, "chalcogens": {"Se": 70, "Te": 30}}, "nominal_atomic_percent": {"Ge": 34, "Si": 10, "Se": 39.2, "Te": 16.8}, "method": "One small cell of this glass, which a learned potential quenched from the melt. r²SCAN-D3 in the DFT code relaxed the atoms without spin, in a cell whose volume the potential had set, and HSE06 was run on the result. A gap lies between a cell's highest filled and lowest empty levels at Γ. The gap without tail states leaves about four orbitals per hundred atoms out of each band. The formation energy is from the elements' crystals, with no correction. The quench is many orders of magnitude faster than any real melt's, and the glass has no hydrogen or pores, so a deposited film may be denser or lighter. This composition may crystallise or unmix when it is really melted. In tests r²SCAN-D3 lowered the potential's resting cells by 20 to 75 meV/atom, so the potential's structures are approximate.", "check_against_measurements": "None of these values has been checked against measurements.", "atoms_in_the_cell": {"Ge": 27, "Se": 31, "Si": 8, "Te": 13}, "shows_crystalline_order": false, "formation_energy_ev_per_atom": -0.141, "r2scan_gap_ev": 0.596, "r2scan_gap_without_tail_states_ev": 1.429, "hse06_gap_ev": 0.886, "hse06_gap_without_tail_states_ev": 1.793, "relaxation": {"converged": true, "steps": 17, "energy_change_ev": -2.343, "largest_force_left_ev_per_angstrom": 0.037}, "structure_from_the_learned_potential": {"cubic_cell_side_angstrom": 13.287, "positions_angstrom": {"Ge": [[8.325, 10.262, 7.832], [2.8, 6.962, 0.444], [10.187, 12.919, 4.35], [3.588, 4.603, 4.155], [12.267, 11.215, 12.146], [0.624, 5.56, 3.457], [8.309, 12.575, 12.943], [6.806, 0.371, 9.203], [1.549, 0.209, 1.082], [5.258, 3.72, 12.303], [5.683, 11.631, 10.306], [3.018, 4.479, 0.054], [2.413, 1.796, 10.463], [1.421, 9.493, 2.038], [1.306, 6.997, 10.579], [11.365, 0.154, 7.82], [7.376, 2.786, 0.008], [9.582, 12.376, 1.86], [4.106, 11.042, 1.148], [0.007, 0.84, 10.42], [6.308, 3.541, 6.408], [6.047, 11.476, 12.788], [10.65, 6.575, 4.665], [6.776, 6.248, 4.124], [11.637, 3.509, 6.013], [6.93, 5.067, 9.201], [8.895, 12.769, 7.836]], "Se": [[4.668, 2.361, 4.714], [5.581, 13.226, 7.084], [9.587, 11.159, 11.317], [8.969, 4.481, 0.663], [12.081, 5.798, 9.029], [5.36, 5.004, 2.279], [11.694, 2.123, 9.153], [3.264, 8.051, 11.684], [3.73, 10.124, 6.03], [3.328, 11.604, 9.622], [9.377, 7.835, 3.068], [0.615, 10.78, 3.898], [2.407, 6.685, 8.362], [10.301, 7.345, 12.049], [8.535, 1.331, 11.765], [5.176, 5.745, 6.022], [7.96, 3.927, 4.425], [9.07, 4.372, 10.19], [7.697, 11.219, 2.932], [8.41, 0.481, 5.703], [2.134, 13.153, 6.293], [6.499, 9.648, 9.294], [1.773, 11.019, 0.143], [0.827, 4.082, 6.277], [6.889, 1.379, 1.892], [10.648, 10.676, 5.222], [3.807, 12.638, 3.004], [11.475, 4.596, 3.573], [10.189, 9.044, 8.869], [7.299, 9.224, 5.892], [9.315, 6.092, 6.61]], "Si": [[0.474, 6.003, 7.439], [8.703, 5.663, 12.027], [3.736, 11.969, 7.402], [6.222, 3.088, 3.198], [9.434, 9.344, 12.766], [2.598, 11.598, 4.68], [10.904, 7.272, 7.708], [8.796, 9.754, 4.287]], "Te": [[0.211, 7.29, 1.134], [1.296, 4.164, 11.375], [1.694, 3.374, 2.092], [5.271, 2.871, 9.756], [12.721, 7.853, 5.925], [3.921, 8.596, 2.375], [3.586, 0.902, 12.685], [13.014, 11.851, 9.143], [7.041, 9.071, 0.117], [11.096, 10.199, 1.279], [12.312, 0.903, 5.299], [6.235, 6.237, 11.667], [12.344, 0.555, 12.909]]}}, "structure_relaxed_by_dft": {"cubic_cell_side_angstrom": 13.287, "positions_angstrom": {"Ge": [[8.232, 10.357, 7.826], [2.672, 6.616, 0.57], [10.299, 13.094, 4.244], [3.46, 4.592, 4.426], [12.117, 11.185, 12.069], [0.52, 5.826, 3.436], [8.242, 12.739, 13.055], [6.889, 0.148, 8.811], [1.435, 13.254, 1.181], [5.276, 3.908, 11.671], [5.815, 11.747, 10.29], [3.04, 3.946, 0.212], [2.254, 2.187, 10.399], [1.368, 9.427, 2.09], [1.252, 6.941, 10.704], [11.78, 13.287, 7.604], [7.265, 3.041, 13.038], [9.293, 12.267, 2.037], [4.324, 10.7, 1.539], [0.091, 0.856, 10.423], [6.499, 3.304, 6.42], [5.956, 11.674, 12.847], [10.639, 6.716, 4.601], [6.723, 6.237, 4.59], [11.648, 3.243, 5.601], [7.755, 4.595, 8.941], [9.185, 12.789, 7.817]], "Se": [[4.717, 2.341, 4.717], [5.746, 12.837, 6.772], [9.558, 11.322, 11.42], [8.521, 4.872, 0.715], [12.074, 5.837, 8.967], [5.201, 5.205, 2.529], [11.756, 1.962, 9.052], [3.323, 7.764, 11.899], [3.413, 10.034, 6.186], [3.47, 11.913, 9.65], [9.263, 7.936, 3.113], [0.503, 10.867, 3.793], [2.351, 6.519, 8.435], [10.297, 7.509, 12.127], [8.784, 1.489, 11.969], [5.429, 5.506, 6.574], [8.028, 3.967, 4.247], [9.633, 4.276, 10.553], [7.439, 11.21, 3.171], [8.747, 0.788, 5.763], [2.037, 13.199, 6.327], [6.551, 9.662, 9.387], [2.008, 10.878, 0.24], [0.758, 3.949, 6.216], [6.495, 1.676, 1.605], [10.599, 10.819, 5.202], [3.875, 12.487, 3.216], [11.47, 4.823, 3.437], [10.159, 9.078, 8.85], [7.31, 9.094, 6.022], [9.411, 6.068, 6.536]], "Si": [[0.479, 5.844, 7.422], [8.73, 5.8, 11.936], [3.718, 11.993, 7.393], [6.156, 3.255, 3.178], [9.302, 9.449, 12.851], [2.484, 11.569, 4.761], [10.923, 7.343, 7.697], [8.702, 9.812, 4.403]], "Te": [[13.214, 7.409, 1.186], [0.978, 4.256, 11.761], [1.62, 3.493, 2.513], [5.777, 2.545, 9.272], [12.763, 7.835, 5.902], [3.462, 8.126, 2.854], [3.239, 1.108, 12.677], [13.115, 11.741, 9.354], [6.897, 9.122, 13.267], [10.954, 10.321, 1.363], [12.427, 1.254, 3.883], [6.492, 6.256, 10.797], [12.401, 0.418, 12.943]]}}, "run_times": ["a learned potential's quench at 0.5 K/ps in LAMMPS, 4 melts to a run, 4 runs (399 to 400 atoms): 4,878 to 6,644 s each on 4 vCPUs (AMD EPYC, Intel Xeon).", "a learned potential's quench of 6 small cells in LAMMPS (79 atoms): 199 s on 4 vCPUs (AMD EPYC).", "r²SCAN-D3 relaxation, 6 runs (79 to 82 atoms): 80 to 179 s each on 16 vCPUs (AMD EPYC, Intel Xeon).", "r²SCAN-D3 single point, 6 runs (79 to 82 atoms): 8 to 17 s each on 16 vCPUs (AMD EPYC, Intel Xeon).", "HSE06 single point, 6 runs (79 to 82 atoms): 24 to 44 s each on 16 vCPUs (AMD EPYC)."]}